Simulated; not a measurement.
{"material": "Fm-3m K₂SnCl₆(110) on F-43m LiZnP(110)", "family": "junctions of semiconductors and insulators", "design": {"substrate": "LiZnP", "film": "K2SnCl6", "fit": 1}, "method": "One abrupt interface between two stoichiometric slabs in vacuum, at 0 K, with the film strained to the substrate. Indices are on the axes of each space group's standard setting. Each crystal was relaxed beforehand in r²SCAN+rVV10 in VASP. The learned potential PET-MAD ranked its faces and endings, and with D3 chose the arrangement, and but for magnetic metals and some other magnets set the film's thinning and inner displacements and each slab's far face, which DFT holds as they are. r²SCAN+rVV10 in our DFT code (PAW, 480 eV, dipole correction) relaxed up to 6 Å on each side of the interface, and the same atoms of each slab alone, for up to three pairs of endings. The values are those of the pair with the highest work of separation less the cost of its two cuts, which is the potential's less what the bare slabs gain in DFT. Band edges are those of the unstrained bulk crystals in HSE06, plus any spin–orbit shift from r²SCAN in VASP, lined up by the atoms' potentials in each slab's middle, and followed to the interface along any field there.", "check_against_measurements": {"summary": "The valence offsets were compared with published measurements on 103 pairs, whatever face was measured, and the conduction offsets on 40, many of them derived from measured gaps. They were 0.91 and 0.93 eV off (root mean square). Half of the valence offsets were within 0.38 eV, but 19 missed by over 1 eV, and the worst by 3.9 eV. Sorted afterwards, those with a face that is said to be made neutral by a partly filled plane, or with a warning of a field, did no better than predicting no change, and those with a gap of over 6 eV were about 1.2 eV off. The work and the dipole are unchecked. About a fifth of the library was added after this comparison: most of its magnets, ordered alloys and semimetals, every crystal of over 24 atoms, and those with Pr, Nd or a noble gas.", "properties": {"valence offset": {"bar": "missed, with a mean error in a change of 0.92 eV, against a bar of 0.35 and 1.76 for predicting no change", "least_change_taken_as_resolved": "0.95 eV"}, "conduction offset": {"bar": "missed, with a mean error in a change of 0.70 eV, against a bar of 0.35 and 1.42 for predicting no change", "least_change_taken_as_resolved": "0.95 eV"}}}, "known_limit": "Our DFT code often warns that a k-mesh, which is shifted off Γ, lacks the crystal's symmetry. For 107 bulk crystals with that warning, the HSE06 gaps were within 0.1 eV of VASP's. Its effect on the slabs is untested.", "warnings": ["Nothing tests how far the two crystals would react in time, or whether this interface could be grown. Other faces, endings or oxygen contents can give very different values."], "caution": "Some of these results are doubtful; see the notes after them.", "substrate": {"formula": "LiZnP", "space_group": "F-43m", "lattice_lengths_A": [5.689, 5.689, 5.689], "face": "(110)", "cells_in_the_ending": 1, "outer_planes_before_relaxing": "LiZnP, LiZnP at 2.0 Å", "on_the_relaxed_bare_face": "each element's outermost atom lies at a depth of 0.0 Å for Li, 0.2 Å for P and 0.7 Å for Zn", "hse06_gap_eV": 1.85, "r2scan_rvv10_gap_without_spin_orbit_coupling_eV": 1.52, "spin_orbit_coupling_included": true, "bare_ionisation_energy_eV": 4.47, "bare_electron_affinity_eV": 2.61}, "film": {"formula": "K2SnCl6", "space_group": "Fm-3m", "lattice_lengths_A": [9.881, 9.881, 9.881], "face": "(110)", "cells_in_the_ending": 1, "outer_planes_before_relaxing": "Cl₂, K₂SnCl₂ at 1.7 Å (the cut goes through a plane of Cl₄, and leaves it partly filled, with Cl₂)", "on_the_relaxed_bare_face": "each element's outermost atom lies at a depth of 0.0 Å for Cl, 1.6 Å for Sn and 1.9 Å for K", "note": "The lattice lengths are the unstrained crystal's, and the bare levels the strained film's.", "hse06_gap_eV": 3.7, "r2scan_rvv10_gap_without_spin_orbit_coupling_eV": 2.86, "spin_orbit_coupling_included": true, "bare_ionisation_energy_eV": 8.25, "bare_electron_affinity_eV": 4.56}, "fit": "1 cell of K₂SnCl₆(110) on 3 of LiZnP(110), with [1-10] along [1-1-2], in 68.7 Å² and 153 atoms; the film is strained by −0.3% and −0.3% in the plane and +0.5% along its normal", "values": {"valence_offset_eV": -3.54, "conduction_offset_eV": -1.7, "work_of_separation_J_per_m2": 0.55, "shortest_distance_across_A": 2.19, "interface_dipole_eV": 0.24, "alignment": "staggered (type II), with the lower conduction edge in K₂SnCl₆ and the higher valence edge in LiZnP"}, "standard_errors": {"valence_offset_eV": 0.2, "conduction_offset_eV": 0.2, "interface_dipole_eV": 0.2}, "definitions": {"valence_offset_eV": "The film's valence edge less the substrate's.", "conduction_offset_eV": "The film's conduction edge less the substrate's.", "work_of_separation_J_per_m2": "The energy to part the interface into two relaxed slabs, with the film still strained.", "shortest_distance_across_A": "The shortest distance between an atom of the substrate and one of the film.", "interface_dipole_eV": "How far joining raises the film's levels against the substrate's, from where a common vacuum level puts them.", "standard_errors": "Rough allowances for tied endings, a field in a slab, charge in r²SCAN's bands or a semimetal's gap on the k-mesh. They aren't statistical, and leave out the method's own error."}, "search": ["the learned potential PET-MAD, with D3's dispersion, relaxed 32 placings, and has a work of separation of 0.69 J/m² for this one", "LiZnP ends, before relaxing and in one cell of its face, in LiZnP, LiZnP at 2.0 Å", "K₂SnCl₆ ends, before relaxing and in one cell of its face, in Cl₂, K₂SnCl₂ at 1.7 Å (the cut goes through a plane of Cl₄, and leaves it partly filled, with Cl₂)"], "other_endings": [], "bonding": "shortest distance across 2.19 Å (Cl–P, the film's atom first); contacts within 1.17 times their covalent radii and 0.7 Å of both atoms' shortest: Cl–P 1.5 per nm² at 2.19 Å, Cl–Li 5.8 per nm² at 2.30–2.44 Å, Cl–Zn 1.5 per nm² at 2.58 Å", "structure": {"cell_A": [[4.023, 5.689, 0.0], [-8.046, 5.689, 0.0], [0.0, 0.0, 57.6]], "symbols": "Li Zn P Li Zn P Li Zn P Li Zn P Li Zn P Li Zn P Li Zn P Li Zn P Li Zn P Li Zn P Li Zn P Li Zn P Li Zn P Li Zn P Li Zn P Li Zn P Li Zn P Li Zn P Li Zn P Li Zn P Li Zn P Li Zn P Li Zn P Li Zn P Li Zn P Li Zn P Li Zn P Li Zn P Li Zn P Li Zn P Li Zn P Li Zn P Li Zn P Cl Cl K K Sn Cl Cl Cl Cl Cl Cl K K Sn Cl Cl Cl Cl Cl Cl K K Sn Cl Cl Cl Cl Cl Cl K K Sn Cl Cl Cl Cl Cl Cl K K Sn Cl Cl Cl Cl Cl Cl K K Sn Cl Cl Cl Cl", "substrate_atoms": 99, "positions_from_the_learned_potential_A": [[-4.02, 5.63, 7.3], [-4.02, 8.19, 7.93], [-2.01, 7.1, 7.49], [-2.01, 8.58, 9.59], [-2.01, 5.74, 9.49], [-4.02, 9.99, 9.49], [-4.02, 5.68, 11.53], [-4.02, 8.52, 11.54], [-2.01, 7.11, 11.54], [-2.01, 8.53, 13.53], [-2.01, 5.69, 13.53], [-4.02, 9.96, 13.53], [-4.02, 5.69, 15.54], [-4.02, 8.53, 15.54], [-2.01, 7.11, 15.54], [-2.01, 8.53, 17.55], [-2.01, 5.69, 17.55], [-4.02, 9.96, 17.55], [-4.02, 5.69, 19.57], [-4.02, 8.53, 19.57], [-2.01, 7.11, 19.57], [-2.01, 8.53, 21.58], [-2.01, 5.69, 21.58], [-4.02, 9.96, 21.58], [-3.99, 5.68, 23.58], [-3.99, 8.52, 23.58], [-2.0, 7.09, 23.58], [-2.04, 8.55, 25.59], [-2.07, 5.72, 25.72], [-4.03, 9.99, 25.59], [-2.47, 5.58, 29.54], [-4.0, 8.35, 27.41], [-2.02, 7.14, 27.66], [-4.02, 11.31, 7.3], [0.0, 2.5, 7.93], [-6.03, 7.1, 7.49], [2.01, 2.89, 9.59], [-6.03, 5.74, 9.49], [0.0, 4.3, 9.49], [-4.02, 11.37, 11.53], [0.0, 2.83, 11.54], [-6.03, 7.11, 11.54], [-6.03, 8.53, 13.53], [-6.03, 5.69, 13.53], [0.0, 4.27, 13.53], [-8.05, 5.69, 15.54], [-0.0, 2.84, 15.54], [-6.03, 7.11, 15.54], [2.01, 2.84, 17.55], [-6.03, 5.69, 17.55], [0.0, 4.27, 17.55], [-0.0, 0.0, 19.57], [0.0, 2.84, 19.57], [-6.03, 7.11, 19.57], [-6.03, 8.53, 21.58], [-6.03, 5.69, 21.58], [0.0, 4.27, 21.58], [3.99, 5.69, 23.58], [-0.03, 2.83, 23.6], [-6.04, 7.11, 23.52], [2.06, 2.97, 25.33], [-6.03, 5.69, 25.49], [0.03, 4.23, 25.67], [3.86, 5.57, 27.81], [-0.13, 2.67, 27.55], [-6.06, 7.14, 27.41], [0.0, 5.63, 7.3], [0.0, 8.19, 7.93], [2.01, 7.1, 7.49], [-2.01, 2.89, 9.59], [2.01, 5.74, 9.49], [-4.02, 4.3, 9.49], [0.0, 5.68, 11.53], [0.0, 8.52, 11.54], [2.01, 7.11, 11.54], [-2.01, 2.84, 13.53], [2.01, 5.69, 13.53], [-4.02, 4.27, 13.53], [0.0, 5.69, 15.54], [0.0, 8.53, 15.54], [2.01, 7.11, 15.54], [-2.01, 2.84, 17.55], [2.01, 5.69, 17.55], [-4.02, 4.27, 17.55], [-0.0, 5.69, 19.57], [0.0, 8.53, 19.57], [-2.01, 1.42, 19.57], [-2.01, 2.84, 21.58], [2.01, 5.69, 21.58], [-4.02, 4.27, 21.58], [-0.0, 5.66, 23.63], [-4.03, 2.86, 23.61], [1.99, 7.1, 23.57], [-2.01, 2.86, 25.59], [1.99, 5.74, 25.66], [-4.03, 4.3, 25.58], [0.0, 5.62, 27.88], [-0.04, 8.27, 27.21], [1.93, 7.11, 27.65], [-0.94, 6.12, 50.3], [-2.89, 3.35, 50.3], [-0.11, 3.46, 48.39], [-3.73, 6.01, 48.38], [0.1, 7.58, 48.69], [-1.89, 8.99, 48.59], [2.09, 6.16, 48.6], [-2.95, 3.25, 46.86], [-0.88, 6.21, 46.87], [-6.92, 6.19, 46.87], [-4.95, 8.97, 46.87], [-1.89, 8.99, 45.12], [2.08, 6.17, 45.13], [-5.94, 7.58, 45.11], [0.12, 3.3, 45.09], [-3.95, 6.17, 45.09], [-4.94, 8.98, 43.4], [-6.93, 6.17, 43.4], [-0.9, 6.17, 43.34], [-2.93, 3.3, 43.34], [0.1, 3.31, 41.61], [-3.93, 6.16, 41.61], [0.1, 7.58, 41.61], [-1.88, 8.99, 41.61], [2.08, 6.17, 41.61], [-2.93, 3.29, 39.89], [-0.9, 6.17, 39.89], [-6.93, 6.17, 39.83], [-4.94, 8.99, 39.83], [-1.91, 9.0, 38.1], [2.11, 6.16, 38.1], [-5.94, 7.58, 38.1], [0.13, 3.3, 38.1], [-3.95, 6.17, 38.1], [-4.94, 8.98, 36.38], [-6.93, 6.17, 36.38], [-0.9, 6.17, 36.32], [-2.93, 3.3, 36.32], [0.06, 3.3, 34.85], [-4.01, 6.19, 34.73], [0.15, 7.54, 34.6], [-1.88, 8.92, 34.52], [2.16, 6.21, 34.69], [-2.89, 3.2, 32.75], [-0.74, 6.02, 32.85], [-7.14, 5.97, 32.59], [-5.5, 9.04, 32.85], [-2.01, 9.0, 31.42], [2.03, 6.06, 31.27], [-6.09, 7.57, 30.93], [-0.45, 4.14, 29.57], [-3.79, 6.36, 31.36], [-4.38, 9.68, 29.45], [-5.51, 5.44, 28.64]], "relaxed_positions_A": [[-4.02, 5.63, 7.3], [-4.02, 8.19, 7.93], [-2.01, 7.1, 7.49], [-2.01, 8.58, 9.59], [-2.01, 5.74, 9.49], [-4.02, 9.99, 9.49], [-4.02, 5.68, 11.53], [-4.02, 8.52, 11.54], [-2.01, 7.11, 11.54], [-2.01, 8.53, 13.53], [-2.01, 5.69, 13.53], [-4.02, 9.96, 13.53], [-4.02, 5.69, 15.54], [-4.02, 8.53, 15.54], [-2.01, 7.11, 15.54], [-2.01, 8.53, 17.55], [-2.01, 5.69, 17.55], [-4.02, 9.96, 17.55], [-4.02, 5.69, 19.57], [-4.02, 8.53, 19.57], [-2.01, 7.11, 19.57], [-2.01, 8.53, 21.58], [-2.01, 5.69, 21.58], [-4.02, 9.96, 21.58], [-3.99, 5.68, 23.58], [-3.99, 8.52, 23.57], [-2.0, 7.1, 23.6], [-2.02, 8.55, 25.59], [-2.06, 5.72, 25.74], [-4.02, 9.99, 25.61], [-2.46, 5.55, 29.53], [-3.99, 8.32, 27.37], [-2.01, 7.14, 27.69], [-4.02, 11.31, 7.3], [0.0, 2.5, 7.93], [-6.03, 7.1, 7.49], [2.01, 2.89, 9.59], [-6.03, 5.74, 9.49], [0.0, 4.3, 9.49], [-4.02, 11.37, 11.53], [0.0, 2.83, 11.54], [-6.03, 7.11, 11.54], [-6.03, 8.53, 13.53], [-6.03, 5.69, 13.53], [0.0, 4.27, 13.53], [-8.05, 5.69, 15.54], [0.0, 2.84, 15.54], [-6.03, 7.11, 15.54], [2.01, 2.84, 17.55], [-6.03, 5.69, 17.55], [0.0, 4.27, 17.55], [0.0, 0.0, 19.57], [0.0, 2.84, 19.57], [-6.03, 7.11, 19.57], [-6.03, 8.53, 21.58], [-6.03, 5.69, 21.58], [0.0, 4.27, 21.58], [3.99, 5.69, 23.58], [-0.03, 2.83, 23.59], [-6.04, 7.11, 23.54], [2.05, 2.98, 25.34], [-6.02, 5.69, 25.5], [0.03, 4.24, 25.7], [3.85, 5.54, 27.83], [-0.12, 2.65, 27.52], [-6.04, 7.13, 27.42], [0.0, 5.63, 7.3], [0.0, 8.19, 7.93], [2.01, 7.1, 7.49], [-2.01, 2.89, 9.59], [2.01, 5.74, 9.49], [-4.02, 4.3, 9.49], [0.0, 5.68, 11.53], [0.0, 8.52, 11.54], [2.01, 7.11, 11.54], [-2.01, 2.84, 13.53], [2.01, 5.69, 13.53], [-4.02, 4.27, 13.53], [0.0, 5.69, 15.54], [0.0, 8.53, 15.54], [2.01, 7.11, 15.54], [-2.01, 2.84, 17.55], [2.01, 5.69, 17.55], [-4.02, 4.27, 17.55], [0.0, 5.69, 19.57], [0.0, 8.53, 19.57], [-2.01, 1.42, 19.57], [-2.01, 2.84, 21.58], [2.01, 5.69, 21.58], [-4.02, 4.27, 21.58], [-0.01, 5.66, 23.63], [-4.02, 2.87, 23.6], [2.0, 7.1, 23.6], [-2.01, 2.86, 25.59], [2.0, 5.75, 25.69], [-4.03, 4.3, 25.59], [0.0, 5.6, 27.9], [-0.04, 8.29, 27.23], [1.94, 7.12, 27.7], [-0.97, 6.14, 50.29], [-2.92, 3.37, 50.29], [-0.13, 3.47, 48.38], [-3.76, 6.03, 48.37], [0.07, 7.59, 48.68], [-1.92, 9.01, 48.59], [2.06, 6.18, 48.6], [-2.98, 3.27, 46.86], [-0.9, 6.22, 46.86], [-6.95, 6.21, 46.86], [-4.98, 8.98, 46.86], [-1.92, 9.0, 45.12], [2.05, 6.19, 45.12], [-5.96, 7.6, 45.11], [0.1, 3.32, 45.08], [-3.98, 6.18, 45.09], [-4.97, 9.0, 43.39], [-6.96, 6.19, 43.39], [-0.92, 6.19, 43.33], [-2.96, 3.31, 43.33], [0.07, 3.33, 41.6], [-3.95, 6.18, 41.6], [0.07, 7.59, 41.6], [-1.91, 9.01, 41.6], [2.06, 6.18, 41.6], [-2.96, 3.31, 39.88], [-0.92, 6.19, 39.88], [-6.96, 6.19, 39.82], [-4.97, 9.0, 39.82], [-1.94, 9.02, 38.1], [2.08, 6.18, 38.09], [-5.96, 7.59, 38.09], [0.1, 3.32, 38.09], [-3.98, 6.18, 38.1], [-4.97, 9.0, 36.37], [-6.96, 6.19, 36.37], [-0.92, 6.19, 36.31], [-2.96, 3.31, 36.31], [0.04, 3.28, 34.75], [-4.09, 6.24, 34.58], [0.13, 7.55, 34.59], [-1.88, 8.93, 34.51], [2.14, 6.22, 34.73], [-2.88, 3.22, 32.8], [-0.74, 6.04, 32.87], [-7.13, 6.03, 32.64], [-5.49, 9.07, 32.86], [-2.02, 9.06, 31.35], [2.02, 6.07, 31.19], [-6.08, 7.61, 30.89], [-0.44, 4.19, 29.68], [-3.77, 6.4, 31.38], [-4.41, 9.68, 29.52], [-5.52, 5.43, 28.7]], "largest_force_eV_per_A": 0.025}, "notes_on_the_results": {"warnings": ["K₂SnCl₆'s bare levels, and so the dipole, are those of its partly filled plane, and may be far from a real surface's. So may the line-up, where the crystals hardly bond.", "In r²SCAN's narrower gaps the two crystals' bands overlap, so charge that passes between them may make the offsets too small.", "The joined cell has rearranged, moving an atom of Li in LiZnP by 2.5 Å and an atom of Cl in K₂SnCl₆ by 1.7 Å, and another search could end elsewhere.", "The crystals have begun to react or mix, and the values include that. These atoms have lost at least half of their shortest bonds to their own crystal, and are bonded to the other: 1 Li of LiZnP (from P to Cl) and 1 Cl of K₂SnCl₆ (from Sn to Li)."]}, "run_times": ["structure search with the learned potential PET-MAD and D3 (153 atoms): 270 s on 16 vCPUs (Intel Xeon).", "r²SCAN+rVV10 potentials and edges of a bulk crystal in our DFT code, 2 runs (3 to 9 atoms): 5 s each on 16 vCPUs (AMD EPYC).", "HSE06 band edges of a bulk crystal in our DFT code, 2 runs (3 to 9 atoms): 6 to 8 s each on 16 vCPUs (AMD EPYC).", "r²SCAN+rVV10 relaxation of a slab in our DFT code, 3 runs (54 to 153 atoms): 33 to 296 s each on 16 vCPUs (AMD EPYC, Intel Xeon).", "r²SCAN+rVV10 single point of a slab in our DFT code, 3 runs (54 to 153 atoms): 24 to 276 s each on 16 vCPUs (AMD EPYC, Intel Xeon)."]}